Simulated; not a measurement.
{"formula": "RbPb2Cl5", "space_group": "P2_1/c", "property": "the gap and the moments in a hybrid functional", "method": {"name": "a hybrid functional, starting from the crystal as relaxed in r²SCAN+rVV10", "program": "dft", "settings": {"hybrid": "r2SCANh"}, "run_in": "r²SCANh", "as_run": ["The DFT code calculated the crystal as relaxed in r²SCAN+rVV10, with no atom moved, in r²SCANh, which has 10% exact exchange at every range, with the rest of exchange and correlation from r²SCAN."], "in_general": "Bands and any moments are made self-consistent in the hybrid from the ground state's magnetic order, with atoms held and without spin–orbit coupling. The less a crystal screens, the more exact exchange it needs. In our tests against 125 nonmagnetic solids' measured gaps, HSE06 was mostly nearer where PBE0 gave under 5 eV, which averaged 0.5 too wide. PBE0 was nearer above. Beyond 6.5 eV both fell short. The DFT code gives the levels and the moments, and our own scripts find the band edges among them.", "caveats": ["Spin–orbit coupling, which is left out, may narrow this gap. In our tests on 186 insulators with lead, pooled over methods from PBE and r²SCAN to hybrids and G₀W₀, it took 0.3 eV off the gap in the median, and up to 1.4."]}, "notes": ["The DFT code calculated the crystal as relaxed in r²SCAN+rVV10, with no atom moved, in r²SCANh, which has 10% exact exchange at every range, with the rest of exchange and correlation from r²SCAN."], "values": {"band_gap_by_r²SCANh_in_eV": 4.67}, "structure": {"cell": {"a": 8.969, "b": 7.933, "c": 12.452, "beta": 90.12}, "sites": [["Rb", "4e", 0.0097, 0.0602, 0.3322], ["Pb", "4e", 0.2485, 0.566, 0.4935], ["Pb", "4e", 0.4941, -0.0138, 0.6748], ["Cl", "4e", 0.0414, 0.1808, 0.0753], ["Cl", "4e", 0.2768, 0.152, 0.8102], ["Cl", "4e", 0.2712, 0.6859, 0.7212], ["Cl", "4e", 0.2825, 0.5418, 0.9985], ["Cl", "4e", 0.4569, 0.1676, 0.0966]], "relaxed_in": "r²SCAN+rVV10", "starting_structure": "a guess, made by putting other elements into another crystal's structure, and relaxing or resizing it with learned potentials"}, "notes_on_the_results": {"notes": ["Band gap (r²SCANh): 4.67 eV, indirect, from Γ to a point near k = (0.05, 0.42, 0.36). The least direct gap is 4.80 eV, at a point near k = (0.05, 0.24, 0.14). Spin–orbit coupling, which is left out, may narrow this gap. In our tests on 186 insulators with lead, pooled over methods from PBE and r²SCAN to hybrids and G₀W₀, it took 0.3 eV off the gap in the median, and up to 1.4. r²SCAN+rVV10's own gap is 4.02 eV, and its least direct gap is 4.16 eV. Here k is in the reciprocal axes of the conventional cell."]}, "run_times": {"this_calculation": ["r²SCANh single point with band energies (32 atoms, 8 k-points, bands at 6 k-points): 56 s on 32 vCPUs (AMD EPYC)."]}}